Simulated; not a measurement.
{"formula": "La2Ta3Ge4", "space_group": "P2_1/c", "property": "Bader charges", "method": {"name": "r²SCAN, with Bader's analysis of the density", "program": "our DFT code", "known_error": "In our tests on over 100 crystals, our DFT code's and VASP's mean charges of an element differed by 0.01 e in the median, and by about 0.3 e at most, in perchlorates, where our DFT code's match a calculation with all the electrons."}, "notes": ["Sites are numbered by element in the order of the structure's list, and are given only where an element's atoms differ by 0.05 e or more.", "A Bader charge is not an oxidation state: in a salt it's usually smaller, and in an alloy it also counts how the atoms share the space.", "Our own script averages the atoms' charges, and gives any maximum of the density on a bond between two like atoms of a non-metal or metalloid to those atoms.", "Electrons between the atoms, as in an electride, count as an atom's unless the density has a maximum there.", "The values leave out spin–orbit coupling."], "values": {"mean_charges_e": {"La": 1.3, "Ta": 0.78, "Ge": -1.23}, "charges_of_unlike_sites_e": {"Ta1": 0.74, "Ta2": 0.8, "Ge1": -1.2, "Ge2": -1.27}, "mean_basin_volumes_Å3": {"La": 20.8, "Ta": 17.9, "Ge": 21.5}}, "structure": {"cell": {"a": 7.31, "b": 7.283, "c": 7.218, "beta": 109.43}, "sites": [["La", "4e", 0.319, 0.1661, 0.4427], ["Ta", "2a", 0, 0, 0], ["Ta", "4e", 0.2364, 0.6685, 0.2522], ["Ge", "4e", 0.0042, 0.1339, 0.6338], ["Ge", "4e", 0.4019, 0.5483, 0.6301]], "relaxed_in": "r²SCAN", "starting_structure": "a guess, made by putting other elements into a known structure and scaling its cell"}, "ground_state": {"method": "r²SCAN", "program": "our DFT code", "energy_above_hull_meV_per_atom": 70, "magnetic_order": "none"}, "run_times": {"this_property": ["Our DFT code, r²SCAN single point with Bader charges (18 atoms, 240 k-points): 42 s on 16 vCPUs (Intel Xeon)."]}}